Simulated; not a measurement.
{"series": "Pairs of a vacancy of O with a defect on a site of O in zircon-type HfSiO4, at the charge -1", "what_changes": "the partner", "about": "These values are gathered from the members' own records, and the series may have further members that aren't given here. A pair of members is compared in the methods that have both. The methods disagree on it if two put it in opposite orders, each by more than any stated margin, and it's otherwise too close to tell if one is within that margin. Signs are counted likewise. A percentage is null where the mean size is within the margin. Agreement between methods doesn't show that they're right.", "quantities": [{"quantity": "the relaxation volume with the Fermi level tied to the valence band's edge, in Å³", "methods_and_checks": ["Plane-wave PAW DFT, from supercells' stresses, with each method on its own lattice. Against measurements, and as a share of their mean size, HSE06 missed the volumes of 12 dopants in Si, Ge, GaAs and diamond by 20% on average, the pressure shifts of 16 levels in Si, Ge, GaAs and InP by 19%, and the traceless dipoles of 6 defects in Si and diamond by 26%, with every clear sign right. Most of those levels' shifts are largely the band's own. No other host was checked, and so no oxide or nitride."], "members": [{"member": "F on a site of O", "HSE06": 0.1, "DD-r²SCAN": -0.4, "r²SCAN": -0.2}, {"member": "N on a site of O", "HSE06": -0.5, "DD-r²SCAN": -0.5, "r²SCAN": -0.5}], "agreement": {"margin": 0.7, "all methods": {"on_each_member's_sign": {"agree": 0, "disagree": 0, "too_close_to_tell": 2}, "on_each_pair's_order": {"agree": 0, "disagree": 0, "too_close_to_tell": 1}}, "DD-r²SCAN against HSE06": {"on_each_member's_sign": {"agree": 0, "disagree": 0, "too_close_to_tell": 2}, "on_each_pair's_order": {"agree": 0, "disagree": 0, "too_close_to_tell": 1}, "mean_difference": -0.25, "mean_absolute_difference_as_percent_of_the_mean_size": null, "mean_absolute_difference_in_changes_between_members_as_percent_of_their_mean_size": null}, "r²SCAN against HSE06": {"on_each_member's_sign": {"agree": 0, "disagree": 0, "too_close_to_tell": 2}, "on_each_pair's_order": {"agree": 0, "disagree": 0, "too_close_to_tell": 1}, "mean_difference": -0.15, "mean_absolute_difference_as_percent_of_the_mean_size": null, "mean_absolute_difference_in_changes_between_members_as_percent_of_their_mean_size": null}}}]}